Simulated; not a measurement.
{"formula": "CsRbZrTe3", "space_group": "C2/c", "property": "orbital make-up of the electronic states", "method": {"name": "r²SCAN+rVV10, with Löwdin's projections of the states", "program": "our DFT code", "known_error": "In our tests on 61 crystals, our DFT code and VASP agreed within 0.05 eV on a centre and 1 point on a share nine times in ten, but another choice of orbitals often changes a share by 10 to 60% of itself, and typically moves a centre by 0.1 eV, or by 0.3 for an early metal's d and 0.7 for a metal's p."}, "notes": ["Our DFT code projects the states on free atoms' orbitals, made orthogonal by Löwdin's method, and our own script averages over energy, so counts and shares are approximate.", "A shell's centre is the mean energy of the middle 80% of its filled states, over all its element's atoms, and its marks are the means around their 10% and 90% points. Its count includes its share of the bonds, so a formally empty shell has one too.", "Energies are from the valence-band top, and states are counted down to −17 eV. A shell may have gaps between its marks, so its centre is a mean and needn't be a level. Weight in a distant band can pull a mark far out, and the centre too.", "The shares of the highest filled and the lowest empty state are means over any states that are degenerate with them. Those within 0.3 eV can differ, since a flatter band nearby can outweigh that state.", "The rest of the states lies in shells that aren't named, such as most elements' outer s, or in no orbital, as between the atoms. Most metals' empty p shells aren't projected on, so their neighbours' counts and shares take in part of that weight.", "The empty d shell of Cs isn't projected on, so the other atoms' shares take in part of that weight.", "These states are calculated without spin–orbit coupling, which would split Cs 5p, Rb 4p and Te 5p.", "The remaining notes are on the crystal's structure and ground state.", "Without spin–orbit coupling, a narrow gap in r²SCAN+rVV10 of a compound of Sb, Te, Hg or Tl can be too wide as well as too narrow."], "values": {"filled_shells": {"Cs 5p": {"electrons_per_atom": 6.0, "centre_eV": -8.77, "lower_mark_eV": -9.0, "upper_mark_eV": -8.6}, "Rb 4p": {"electrons_per_atom": 6.0, "centre_eV": -11.32, "lower_mark_eV": -11.5, "upper_mark_eV": -10.8}, "Zr 4d": {"electrons_per_atom": 2.8, "centre_eV": null, "lower_mark_eV": null, "upper_mark_eV": -1.1}, "Te 5s": {"electrons_per_atom": 1.8, "centre_eV": -10.23, "lower_mark_eV": -11.1, "upper_mark_eV": -9.1}, "Te 5p": {"electrons_per_atom": 4.8, "centre_eV": -1.75, "lower_mark_eV": -3.0, "upper_mark_eV": -0.5}}, "shares_within_0.3_eV_of_the_valence_band_top_percent": {"Te 5p": 92, "Zr 4d": 2, "Te 5s": 1, "the rest": 5}, "shares_within_0.3_eV_of_the_conduction_band_bottom_percent": {"Zr 4d": 75, "Te 5p": 16, "the rest": 9}, "shares_of_the_highest_filled_state_percent": {"Te 5p": 96, "Zr 4d": 1, "the rest": 3}, "shares_of_the_lowest_empty_state_percent": {"Zr 4d": 71, "Te 5p": 15, "the rest": 14}}, "structure": {"cell": {"a": 8.054, "b": 17.482, "c": 7.618, "beta": 109.18}, "sites": [["Cs", "4e", 0, 0.2476, 0.25], ["Rb", "4e", 0, 0.6029, 0.25], ["Zr", "4e", 0, 0.9576, 0.25], ["Te", "4e", 0, 0.8001, 0.25], ["Te", "8f", 0.2306, 0.0509, 0.521]], "relaxed_in": "r²SCAN+rVV10", "starting_structure": "a guess, made by putting other elements into a known structure and scaling its cell"}, "ground_state": {"method": "r²SCAN+rVV10", "program": "our DFT code", "energy_above_hull_meV_per_atom": 40, "magnetic_order": "none"}, "notes_on_the_results": {"notes": ["Part of Zr 4d lies far down, among the s bands, which pull its lower mark down to −6.3 eV, and can pull its centre too, which comes out at −2.18 eV, so neither is given as a value.", "The highest energy at which Cs 5p holds most of the states is −8.50 eV, and the next band begins 5.00 eV above that. The highest energy at which Rb 4p holds most of the states is −11.25 eV, and the next band begins 0.35 eV above that."]}, "run_times": {"this_property": ["Our DFT code, r²SCAN+rVV10 single point with density of states (12 atoms, 4×4×4 k-mesh, 8×8×8 k-mesh for the density of states): 89 s on 16 vCPUs (Intel Xeon)."]}}